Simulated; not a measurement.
{"subject": "a clean grain boundary", "material": "Si (diamond)", "boundary": "Σ21 (111) twist boundary", "method": "Plane-wave PAW DFT in our DFT code, at 0 K, without vibrations or spin–orbit coupling. The cell is a periodic bicrystal of 140 atoms, with two equivalent boundaries about 16 Å apart. r²SCAN relaxed its atoms (to 0.01 eV/Å, from a shaken start in place of the program's test for saddles) and its third vector, with the other two held at r²SCAN's bulk lattice. The boundary's energy is the bicrystal's excess over the perfect crystal, on the same k-points in the plane. The work of separation is the energy to part one boundary into two faces in the same repeat, so it has no plastic work and no larger reconstruction. The faces are as the cut leaves them, and may keep part of the boundary. r²SCAN relaxed the faces on a coarser mesh, and their energy is on the bicrystal's. The values in HSE06 and PBEsol are single points on r²SCAN's structures, scaled evenly to each method's own bulk volume. The bicrystal's mesh has 4 k-points (3 in HSE06), a Gaussian smearing of 0.01 eV is extrapolated to none, and the smooth cutoff's middle is 450 eV in r²SCAN, 300 eV in HSE06 and 450 eV in PBEsol. The search for lower electronic states was on for these energies.", "search": "Potentials only proposed the structures. 3,185 trials, many with annealing, varied the grains' slide and the boundary's number of atoms, in one coincidence cell alone. Most ran on Tersoff's and Kumagai's potentials for silicon, scaled to this lattice, and the learned potential PET-MAD ranked the best. The first two searches, which were independent, ended on the same energy. r²SCAN relaxed 2 candidates, and this is the lowest that ended soundly, or the simplest within 0.003 J/m² plus 0.7% of it. The cut is the weakest that the potential found among 88 flat and wavy ones, with the two weakest compared in r²SCAN.", "lab_check": "Our energies of semiconductors' boundaries have no lab check, as we found no usable measurement in Si or Ge.", "our_tests": "These are of samples from all our crystals. Of 62 boundaries searched again, about three times as long and from other seeds, 4 fell by 3 to 5% in energy and no other by over 1%. In 30, grains 1.7 times as thick changed the energy by 1.3% on average (at most 6.5%), and the excess volume by 0.03 Å (10% of its mean). Relaxing 13 again, with no symmetry and the program's own tolerances and test for saddles, left 12 within 0.5%, while one grain of the other transformed. On six, VASP's r²SCAN was within 3% of our DFT code's in the work of separation, and in the energy within 4%, or 0.003 J/m² for a twin of 0.02.", "doubts": ["Its work of separation is an upper bound, as a larger repeat or a further search may find a weaker cut."], "geometry": {"disorientation_deg": 21.8, "lower_grain's_directions": {"x": "[5-4-1]", "y": "[12-3]"}, "r²SCAN_lattice_constants_A": [5.444, 5.444, 5.444], "in_series": ["twist on (111), at 21.8° (the twist angle)"]}, "boundary_energy_J_m2": {"r²SCAN": 0.607, "HSE06": 0.604, "PBEsol": 0.526}, "work_of_separation_J_m2": {"r²SCAN": 2.74, "HSE06": 2.78, "PBEsol": 2.62}, "agreement": "The methods agree on the sign of the boundary's energy, and span 13% of r²SCAN's value. The methods agree on the sign of the work of separation, and span 6% of r²SCAN's value.", "r²SCAN_plain_faces": {"about": "r²SCAN relaxed the perfect crystal's slab, 14 Å thick or more and in its smallest repeat, at the flat cut on this plane that the potential found weakest. Where the grains' planes differ, it's the mean of their two slabs. The work to those faces is the work of that cleaving less the boundary's energy.", "work_of_cleaving_the_perfect_crystal_J_m2": 3.11, "work_of_separation_to_those_faces_J_m2": 2.5}, "r²SCAN_form": {"about": "A bond joins atoms within 2.95 Å. An atom is disturbed if its nearest shells, of twelve or more atoms, lie, as a root mean square, over a tenth of the shortest bond from their places in either grain. A hole's radius is the distance from its middle to the nearest nucleus. Counts are for one boundary.", "excess_volume_A3_per_A2": 0.16, "repeat_in_coincidence_cells": 1, "repeat's_area_A2": 89.8, "the_boundary's_plane_is": "no mirror or glide plane", "disturbed_atoms_per_nm2": 45.6, "net_bonds_missing_per_nm2": 0.0, "bonds_cut_in_separation_per_nm2": 10.0, "shortest_distances_A": {"bicrystal": {"Si–Si": 2.28}, "bulk": {"Si–Si": 2.36}}, "roomiest_hole's_radius_A": {"bicrystal": 2.68, "bulk": 2.36}}, "r²SCAN_sites": {"about": "The 12 most disturbed of the boundary's unlike sites, and then the bulk's.", "columns": ["element", "height_over_the_boundary_A", "in_each_repeat", "bonds", "shortest_bond_A", "mean_bond_A", "voronoi_volume_A3"], "rows": [["Si", -0.77, 1, 4, 2.31, 2.36, 21.1], ["Si", 0.8, 1, 4, 2.31, 2.35, 21.1], ["Si", -0.61, 1, 4, 2.28, 2.35, 20.2], ["Si", 0.68, 1, 4, 2.29, 2.35, 20.6], ["Si", 0.63, 1, 4, 2.34, 2.36, 20.7], ["Si", -0.42, 1, 4, 2.3, 2.34, 20.4], ["Si", 0.41, 1, 4, 2.34, 2.36, 21.4], ["Si", 0.45, 1, 4, 2.3, 2.36, 20.8], ["Si", -0.57, 1, 4, 2.34, 2.36, 20.8], ["Si", -0.37, 1, 4, 2.29, 2.35, 20.8], ["Si", 0.38, 1, 4, 2.28, 2.35, 20.7], ["Si", -0.34, 1, 4, 2.34, 2.36, 21.4], ["Si", "bulk", null, 4, 2.36, 2.36, 20.2]]}, "band_edges_eV": {"about": "The bicrystal's levels are of its sampled k-points alone, which can miss their extremes by tenths of an eV, and a level within about 0.05 eV of an edge can't be told from it. The grains' edges are the perfect crystal's, aligned by the potentials at the atoms in their middles, and where the grains differ, the edge nearer to midgap is taken, and their offset alone narrows the cell's gap. A level beyond its edge, or a gap wider than the crystal's, comes from that sampling or the thin grains, and means only that no level was found in the gap there.", "r²SCAN": {"gap": 1.0, "the_perfect_crystal's_gap": 0.8, "highest_filled_level_over_the_valence_edge": 0.01, "lowest_empty_level_over_the_conduction_edge": 0.21}, "HSE06": {"gap": 1.53, "the_perfect_crystal's_gap": 1.14, "highest_filled_level_over_the_valence_edge": 0.01, "lowest_empty_level_over_the_conduction_edge": 0.4}, "PBEsol": {"gap": 0.68, "the_perfect_crystal's_gap": 0.5, "highest_filled_level_over_the_valence_edge": 0.01, "lowest_empty_level_over_the_conduction_edge": 0.2}}, "r²SCAN_other_forms": [{"repeat_in_coincidence_cells": 1, "boundary_energy_J_m2": 0.658, "excess_volume_A3_per_A2": 0.18}], "r²SCAN_structure": {"about": "The relaxed bicrystal, in Cartesian Å. One boundary lies at z = 15.87, and the other at about 0.", "cell": [[8.821, 5.093, 0.0], [-8.821, 5.093, 0.0], [2.103, 2.941, 31.749]], "atoms": ["Si 6.65 4.71 0.38", "Si 0.67 2.51 0.41", "Si -1.16 5.82 0.46", "Si 2.87 4.77 0.46", "Si -4.04 2.83 0.61", "Si -4.86 5.87 0.65", "Si -6.17 3.89 0.81", "Si 6.72 4.44 2.75", "Si 0.47 2.24 2.78", "Si -0.91 5.83 2.82", "Si 2.91 5.04 2.83", "Si -3.42 2.87 2.89", "Si -4.60 6.49 2.91", "Si 1.76 8.75 2.96", "Si -0.43 8.04 3.52", "Si -1.65 1.49 3.58", "Si 4.64 3.63 3.58", "Si 0.81 4.39 3.63", "Si -2.95 5.04 3.70", "Si -6.73 5.86 3.70", "Si 3.35 7.21 3.74", "Si -0.43 8.02 5.92", "Si 7.16 6.56 5.95", "Si 4.63 3.63 5.96", "Si 0.83 4.38 5.99", "Si -6.74 5.85 6.03", "Si -2.94 5.06 6.04", "Si 3.36 7.24 6.06", "Si -2.51 7.26 6.76", "Si 1.23 6.56 6.77", "Si 5.07 5.80 6.77", "Si -0.01 10.19 6.77", "Si -5.07 4.37 6.79", "Si 2.52 2.94 6.79", "Si -1.24 3.62 6.80", "Si 1.24 6.56 9.12", "Si -2.52 7.25 9.12", "Si 5.07 5.82 9.13", "Si 0.01 10.18 9.14", "Si -5.07 4.38 9.14", "Si -1.23 3.62 9.15", "Si 2.51 2.92 9.16", "Si 5.46 8.04 9.85", "Si 2.94 5.13 9.88", "Si -2.09 9.42 9.89", "Si -0.83 5.80 9.93", "Si -4.63 6.56 9.95", "Si 1.66 8.72 9.96", "Si 0.43 2.16 9.99", "Si 5.47 8.07 12.18", "Si -2.10 9.42 12.22", "Si 2.95 5.14 12.22", "Si -0.81 5.80 12.28", "Si -4.64 6.56 12.34", "Si 1.65 8.70 12.34", "Si 0.43 2.15 12.39", "Si 7.06 6.53 12.96", "Si 4.60 3.70 13.01", "Si 3.42 7.32 13.03", "Si -2.91 5.14 13.09", "Si 0.91 4.36 13.09", "Si -0.47 7.95 13.13", "Si -6.72 5.74 13.17", "Si 6.17 6.30 15.11", "Si 4.86 4.31 15.26", "Si 4.04 7.35 15.31", "Si -2.87 5.42 15.45", "Si 1.16 4.37 15.46", "Si -0.67 7.68 15.50", "Si 2.17 10.57 15.54", "Si -2.88 7.66 16.26", "Si 3.07 5.46 16.29", "Si 4.09 9.46 16.32", "Si -0.67 5.45 16.33", "Si 1.19 2.27 16.50", "Si 0.37 9.42 16.55", "Si 7.87 6.31 16.68", "Si -3.10 7.94 18.63", "Si 3.15 5.75 18.65", "Si 4.35 9.44 18.67", "Si -0.63 5.18 18.70", "Si 1.82 2.22 18.79", "Si 0.64 8.82 18.82", "Si 7.02 6.55 18.83", "Si 5.28 5.06 19.41", "Si 6.50 8.78 19.43", "Si -4.85 6.56 19.43", "Si 2.73 7.95 19.46", "Si 1.44 4.40 19.54", "Si -1.04 7.32 19.56", "Si 0.24 10.94 19.75", "Si 5.27 5.09 21.79", "Si 6.49 8.77 21.81", "Si -4.83 6.56 21.81", "Si 2.74 7.98 21.83", "Si 1.46 4.39 21.89", "Si -1.05 7.30 21.90", "Si 0.23 10.94 22.05", "Si 3.59 3.66 22.60", "Si 4.85 7.28 22.62", "Si 2.36 10.16 22.65", "Si 1.05 6.57 22.66", "Si -2.75 5.85 22.66", "Si 8.57 8.06 22.67", "Si -1.49 9.47 22.70", "Si 3.59 3.65 24.96", "Si 2.36 10.16 24.99", "Si 4.85 7.28 25.00", "Si 1.05 6.56 25.00", "Si 8.56 8.06 25.01", "Si -2.74 5.85 25.05", "Si -1.48 9.47 25.06", "Si 1.87 12.38 25.61", "Si 3.15 5.82 25.76", "Si 0.65 8.74 25.78", "Si -0.63 5.15 25.84", "Si 6.93 6.56 25.85", "Si 4.44 9.45 25.86", "Si -3.17 8.03 25.87", "Si 1.86 12.37 27.91", "Si 3.14 5.81 28.11", "Si 0.66 8.73 28.13", "Si -0.62 5.18 28.20", "Si 6.95 6.57 28.23", "Si 4.42 9.44 28.24", "Si -3.18 8.07 28.26", "Si 3.90 11.67 28.83", "Si 1.46 4.31 28.85", "Si 0.29 10.91 28.88", "Si 2.73 7.94 28.97", "Si 6.57 8.78 29.00", "Si -1.05 7.38 29.01", "Si 5.20 5.19 29.03", "Si 3.05 11.91 30.98", "Si 1.73 3.70 31.11", "Si 0.92 10.85 31.16", "Si 2.77 7.68 31.34", "Si 6.83 8.76 31.34", "Si -0.96 7.66 31.38", "Si 4.99 5.47 31.40"]}, "notes_on_the_results": {"doubts": ["In r²SCAN, HSE06 and PBEsol the cleaved cell is spin-polarised."]}, "run_times": ["search for the boundary's low forms, on Tersoff's potential for silicon (in LAMMPS) and the learned potential PET-MAD: 1,525 s on 16 vCPUs (AMD EPYC).", "search for the boundary's low forms, on Kumagai's potential for silicon (in LAMMPS) and the learned potential PET-MAD: 1,448 s on 16 vCPUs (AMD EPYC).", "r²SCAN relaxation of the bulk, in our DFT code (2 atoms): 4 s on 16 vCPUs (AMD EPYC).", "r²SCAN relaxation of one form of the boundary, with single points of it and of the perfect crystal, in our DFT code, 2 runs (140 atoms): 69 to 360 s each on 16 vCPUs (AMD EPYC, Intel Xeon).", "r²SCAN single points of the bicrystal and the perfect crystal, in our DFT code, 2 runs (140 atoms): 131 to 290 s each on 16 vCPUs (AMD EPYC 9755, Intel Xeon 6975P-C).", "search for the weakest cut, on the learned potential PET-MAD (140 atoms): 191 s on 16 vCPUs (Intel Xeon).", "r²SCAN relaxation and single point of the cleaved cell, in our DFT code, 2 runs (140 atoms): 1,071 to 1,638 s each on 16 vCPUs (AMD EPYC, Intel Xeon 6975P-C).", "HSE06 relaxation of the bulk, in our DFT code (2 atoms): 17 s on 16 vCPUs (AMD EPYC).", "HSE06 single points of the bicrystal and the perfect crystal, in our DFT code (140 atoms): 27 s on one H100.", "HSE06 single point of the cleaved cell, in our DFT code (140 atoms): 27 s on one H100.", "PBEsol relaxation of the bulk, in our DFT code (2 atoms): 4 s on 16 vCPUs (AMD EPYC).", "PBEsol single points of the bicrystal and the perfect crystal, in our DFT code (140 atoms): 256 s on 16 vCPUs (Intel Xeon).", "PBEsol single point of the cleaved cell, in our DFT code (140 atoms): 171 s on 16 vCPUs (AMD EPYC).", "search for the perfect crystal's weakest flat cut, on the learned potential PET-MAD (10 atoms): 28 s on 8 vCPUs (AMD EPYC).", "r²SCAN relaxation and single point of the cleaved cell, in our DFT code (10 atoms): 323 s on 8 vCPUs (Intel Xeon)."]}